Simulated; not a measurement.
{"formula": "Sr2Pt9Al16", "space_group": "Immm", "property": "orbital make-up of the electronic states", "method": {"name": "r²SCAN, with Löwdin's projections of the states", "program": "our DFT code", "known_error": "In our tests on 61 crystals, our DFT code and VASP agreed within 0.05 eV on a centre and 1 point on a share nine times in ten, but another choice of orbitals often changes a share by 10 to 60% of itself, and typically moves a centre by 0.1 eV, or by 0.3 for an early metal's d and 0.7 for a metal's p."}, "notes": ["Our DFT code projects the states on free atoms' orbitals, made orthogonal by Löwdin's method, and our own script averages over energy, so counts and shares are approximate.", "A shell's centre is the mean energy of the middle 80% of its filled states, over all its element's atoms, and its marks are the means around their 10% and 90% points. Its count includes its share of the bonds, so a formally empty shell has one too.", "Energies are from the Fermi level, and states are counted down to −12 eV, or −17 for Al 3p. A shell may have gaps between its marks, so its centre is a mean and needn't be a level. Weight in a distant band can pull a mark far out, and the centre too.", "Densities of states are of both spins, and are converged to about 5%, except beside narrow peaks and in dips. Those at the Fermi level are averaged over about 0.1 eV, so beside a steep edge they take in its tail.", "The rest of the states lies in shells that aren't named, such as most elements' outer s, or in no orbital, as between the atoms. Most metals' empty p shells aren't projected on, so their neighbours' counts and shares take in part of that weight.", "The empty d shell of Sr is projected on for the shares, and not for the counts.", "The d shell of Sr is wide enough to take in part of the neighbours' states, so its weight at the Fermi level can be too high.", "These states are calculated without spin–orbit coupling, which would split Pt 5d."], "values": {"filled_shells": {"Pt 5d": {"electrons_per_atom": 9.1, "centre_eV": -4.34, "lower_mark_eV": -6.1, "upper_mark_eV": -2.6}, "Al 3p": {"electrons_per_atom": 2.2, "centre_eV": -4.01, "lower_mark_eV": -8.2, "upper_mark_eV": -0.7}}, "states_at_the_fermi_level_per_eV_per_atom": 0.32, "mean_states_per_eV_per_atom_in_ranges_from_the_fermi_level": {"−1.5 to 0 eV": 0.36, "−0.3 to 0 eV": 0.32, "0 to 0.3 eV": 0.29, "0 to 1.5 eV": 0.24}, "shares_at_the_fermi_level_percent": {"Al 3p": 53, "Pt 5d": 18, "Sr 4d": 11, "the rest": 18}, "states_at_the_fermi_level_per_eV_per_atom_of_its_element": {"Sr 4d": 0.47, "Pt 5d": 0.18, "Al 3p": 0.28}}, "structure": {"cell": {"a": 4.174, "b": 11.959, "c": 18.409}, "sites": [["Sr", "4i", 0, 0, 0.2288], ["Pt", "2a", 0, 0, 0], ["Pt", "4h", 0, 0.2505, 0.5], ["Pt", "4j", 0.5, 0, 0.3793], ["Pt", "8l", 0, 0.3104, 0.3418], ["Al", "4g", 0, 0.3844, 0], ["Al", "4j", 0.5, 0, 0.0854], ["Al", "8l", 0, 0.1174, 0.3933], ["Al", "8l", 0, 0.1708, 0.0793], ["Al", "8l", 0, 0.3054, 0.2048]], "relaxed_in": "r²SCAN", "starting_structure": "a guess, made by putting other elements into another crystal's structure, and relaxing or resizing it with learned potentials"}, "ground_state": {"method": "r²SCAN", "program": "our DFT code", "energy_above_hull_meV_per_atom": 0, "magnetic_order": "none"}, "notes_on_the_results": {"notes": ["Within 1.5 eV of the Fermi level the density of states, per eV and atom and averaged over about 0.1 eV, is highest (0.41) at −1.20 eV. Within 1.5 eV of the Fermi level it is lowest (0.15) at the upper end of that range."]}, "run_times": {"this_property": ["Our DFT code, r²SCAN single point with density of states, 2 runs (27 atoms, 9×9×9 k-mesh, 17×17×17 k-mesh for the density of states): 6.0 to 6.1 min each on 16 vCPUs (AMD EPYC).", "Of these, the runs added for the analysis of the shells (methods run: r²SCAN) used 97 vCPU-minutes.", "Of these, the runs added for the analysis of the Fermi level (methods run: r²SCAN) used 97 vCPU-minutes.", "A calculation may also rest on runs that weren't added for it."]}}